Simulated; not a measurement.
{"formula": "Bi2SnS4", "space_group": "Pnma", "property": "band gap", "method": {"name": "HSE06, without phonons or spin–orbit coupling, but for the values that name the coupling", "program": "dft", "known_error": "In our tests on 56 compounds of Tl, Pb or Bi, HSE06 without spin–orbit coupling missed the measured gap by 0.5 eV on average, and was usually too wide."}, "notes": ["HSE06's band edges were sought on its k-mesh, at points where the ground state's bands lie at or near their edges, and where its own levels pointed to a narrower gap. So a place that symmetry doesn't fix is usually taken from those bands, and is only rough.", "The change that spin–orbit coupling makes to the gap is from HSE06 made self-consistent with it.", "In our tests on 16 gaps under 4 eV, HSE06 with the coupling was 0.2 eV narrower than measured on average, and it can be 1 eV narrower in an ionic crystal.", "Coordinates of k are in the reciprocal axes of the conventional cell.", "The remaining notes are on the crystal's structure and ground state.", "The ground state's band edges weren't searched for again with spin–orbit coupling, so its gap with that may be too wide. The ground state's two gaps alone don't show whether spin–orbit coupling has inverted the bands."], "caution": "Some of these results are doubtful; see the notes after them.", "values": {"band_gap_eV": 1.08, "gap_type": "indirect", "valence_top_at": "near k = (0, 0, 0.32)", "conduction_bottom_at": "near k = (0.39, 0, 0)", "least_direct_gap_eV": 1.13, "least_direct_gap_at": "near k = (0.33, 0, 0)", "band_gap_with_spin_orbit_eV": 0.68, "least_direct_gap_with_spin_orbit_eV": 0.75}, "measured": ["Measured on SnBi2S4 (hexagonal): band gap 0.54 eV."], "structure": {"cell": {"a": 11.884, "b": 4.042, "c": 14.425}, "sites": [["Bi", "4c", 0.0694, 0.25, 0.1069], ["Bi", "4c", 0.0949, 0.25, 0.5977], ["Sn", "4c", 0.2345, 0.25, 0.8428], ["S", "4c", 0.0221, 0.25, 0.7872], ["S", "4c", 0.0548, 0.25, 0.4069], ["S", "4c", 0.2614, 0.25, 0.2058], ["S", "4c", 0.3441, 0.25, 0.4839]], "relaxed_in": "r²SCAN+rVV10", "starting_structure": "a guess, made by putting other elements into another crystal's structure, and relaxing or resizing it with learned potentials"}, "ground_state": {"method": "r²SCAN+rVV10", "program": "dft", "energy_above_hull_meV_per_atom": 21, "band_gap_eV": 0.81, "band_gap_with_spin_orbit_eV": 0.45, "magnetic_order": "none"}, "notes_on_the_results": {"notes": ["At their nearest, the two edges' k-points lie 0.25 Å⁻¹ apart.", "In so narrow a gap the coupling may have inverted the bands, which this calculation doesn't check.", "The remaining notes are on the crystal's structure and ground state.", "Learned potentials relaxed some other structures of this formula and put them higher, and DFT didn't calculate them, so one may still be lower."]}, "run_times": {"this_property": ["HSE06 single point with band energies, 2 runs (28 atoms, bands at 8 k-points): 40 s (12 k-points) and 52 s (24 k-points) on 32 vCPUs (AMD EPYC).", "HSE06+SOC single point with band energies (28 atoms, 24 k-points, bands at 3 k-points): 4.9 min on 32 vCPUs (AMD EPYC).", "Together these used 3.4 vCPU-hours."]}}